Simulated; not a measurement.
{"material": "A free film of non-polar orthorhombic (Pbcn) ZrO2 with (111) faces, 5 layers of cations thick, at -3% biaxial strain, bare", "series": ["A free film of non-polar orthorhombic (Pbcn) ZrO2 with (111) faces, 5 layers of cations thick, bare. What changes is the strain.", "A free film of ZrO2 with faces that come from the fluorite cube's {111}, 5 layers of cations thick, at -3% biaxial strain, bare. What changes is the phase and its face.", "A free film of a compound in the phase non-polar orthorhombic (Pbcn) with (111) faces, 5 layers of cations thick, at -3% biaxial strain, bare. What changes is the compound."], "method": "Plane-wave PAW r²SCAN+rVV10 in VASP 6.6.1, with static nuclei, on structures that the learned potential PET-MAD proposed.", "no_result": "Under this strain the crystal itself leaves its phase in r²SCAN+rVV10: an atom moves by 0.4 Å.", "run_times": ["a crystal's r²SCAN+rVV10 relaxation in VASP, with steps from PET-MAD, 2 runs (12 atoms): 714 to 835 s each on 16 vCPUs (AMD EPYC, Intel Xeon).", "a crystal's r²SCAN+rVV10 relaxation in VASP, with steps from PET-MAD (12 atoms): 3,757 s on 8 vCPUs (AMD EPYC)."]}